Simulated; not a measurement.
{"material": "P-6m2 WC(10-11) on I-42d MgSiAs₂(110)", "family": "metals on semiconductors and insulators", "design": {"substrate": "MgSiAs2", "film": "WC", "fit": 1}, "method": "One abrupt interface between two stoichiometric slabs in vacuum, at 0 K, with the film strained to the substrate. Indices are on the axes of each space group's standard setting. Each crystal was relaxed beforehand in r²SCAN+rVV10 in VASP. The learned potential PET-MAD ranked its faces and endings, and with D3 chose the arrangement, and but for magnetic metals and some other magnets set the film's thinning and inner displacements and each slab's far face, which DFT holds as they are. r²SCAN+rVV10 in our DFT code (PAW, 480 eV, dipole correction) relaxed up to 6 Å on each side of the interface, and the same atoms of each slab alone, for up to three pairs of endings. The values are those of the pair with the highest work of separation less the cost of its two cuts, which is the potential's less what the bare slabs gain in DFT. Band edges are those of the unstrained bulk crystals in HSE06, plus any spin–orbit shift from r²SCAN in VASP, lined up by the atoms' potentials in each slab's middle, and followed to the interface along any field there.", "check_against_measurements": {"summary": "The barriers were compared with published measurements on 249 pairs, whatever face was measured and with a pair's two barriers related by its measured gap, and were 0.45 eV off for electrons and 0.53 for holes (root mean square), with the largest misses on wide gaps. Their differences between two substrates under one metal beat predicting none, though for electrons only narrowly without the gaps of over 5 eV, but those between two metals on one substrate didn't: they were 0.44 eV off against 0.38, though 70% of those measured at 0.2 eV or more had the right sign. The works were compared with those of 62 pairs, mostly from liquid drops on ceramics or glass and then raised by 28% (the median by which the solid metals' calculated surface energies exceed their liquids' measured surface tensions), and were 0.76 J/m² too high on average, most of all on nitrides, SiC and diamond, and their differences were worse than predicting none (1.04 against 0.54 J/m²). The dipole is unchecked. Where two metals' barriers were calculated to differ by 0.65 eV or more, the measured difference was typically a third of that, so a ranking of metals is the calculation's, and may not hold in real contacts. The 25 electron barriers that were calculated at 0.6 eV or less, with 1.5 eV or more for holes, were 0.5 eV too low on average. About a fifth of the library was added after this comparison: most of its magnets, ordered alloys and semimetals, every crystal of over 24 atoms, and those with Pr, Nd or a noble gas. Eleven electron barriers with those metals, seven of them Cr's, were then 0.77 eV off, or 0.43 without Cr on BN, which was 2.2 eV too low. Three more were stopped unfinished.", "properties": {"electron barrier": {"bar": "missed, with an error in a change of substrate of 0.63 eV, against a bar of 0.40 and 1.31 for predicting no change", "least_change_taken_as_resolved": "0.65 eV"}, "hole barrier": {"bar": "missed, with an error in a change of substrate of 0.80 eV, against a bar of 0.40 and 1.71 for predicting no change", "least_change_taken_as_resolved": "0.8 eV"}}, "failed": {"a barrier's change between two metals on one substrate": "an error of 0.44 eV, against a bar of 0.40 and 0.38 for predicting no change", "work of separation": "an error in a change of 1.04 J/m², against a bar of 0.45 and 0.54 for predicting no change"}}, "known_limit": "Against measurements of liquid metals on crystals with a gap, this method's works of separation did worse than predicting no change. They are those of ideal, clean faces, and can be many times the measured ones, above all on diamond, SiC and nitrides. Our DFT code often warns that a k-mesh, which is shifted off Γ, lacks the crystal's symmetry. For 107 bulk crystals with that warning, the HSE06 gaps were within 0.1 eV of VASP's. Its effect on the slabs is untested.", "warnings": ["Nothing tests how far the two crystals would react in time, or whether this interface could be grown. Other faces, endings or oxygen contents can give very different values."], "caution": "Some of these results are doubtful; see the notes after them.", "substrate": {"formula": "MgSiAs2", "space_group": "I-42d", "lattice_lengths_A": [5.901, 5.901, 10.67], "face": "(110)", "cells_in_the_ending": 1, "outer_planes_before_relaxing": "MgSiAs, As at 0.3 Å, MgSiAs at 2.2 Å, As at 2.4 Å", "on_the_relaxed_bare_face": "each element's outermost atom lies at a depth of 0.0 Å for As, 0.8 Å for Mg and 0.9 Å for Si", "hse06_gap_eV": 1.76, "r2scan_rvv10_gap_without_spin_orbit_coupling_eV": 1.47, "spin_orbit_coupling_included": true, "bare_ionisation_energy_eV": 5.51, "bare_electron_affinity_eV": 3.76}, "film": {"formula": "WC", "space_group": "P-6m2", "lattice_lengths_A": [2.905, 2.905, 2.833], "face": "(10-11)", "cells_in_the_ending": 1, "outer_planes_before_relaxing": "W, C at 0.3 Å, W at 1.9 Å, C at 2.2 Å", "on_the_relaxed_bare_face": "each element's outermost atom lies at a depth of 0.0 Å for W and 0.2 Å for C", "note": "The lattice lengths are the unstrained crystal's, and the bare levels the strained film's.", "bare_work_function_eV": 4.24}, "fit": "8 cells of WC(10-11) on 2 of MgSiAs₂(110), with [11-2-3] along [1-10], in 89.0 Å² and 200 atoms; the film is strained by +2.9% and −1.7% in the plane and −0.3% along its normal", "values": {"electron_barrier_eV": 0.96, "hole_barrier_eV": 0.8, "work_of_separation_J_per_m2": 2.63, "shortest_distance_across_A": 2.01, "interface_dipole_eV": -0.47}, "standard_errors": {}, "definitions": {"electron_barrier_eV": "The substrate's conduction edge less the Fermi level.", "hole_barrier_eV": "The Fermi level less the substrate's valence edge.", "work_of_separation_J_per_m2": "The energy to part the interface into two relaxed slabs, with the film still strained.", "shortest_distance_across_A": "The shortest distance between an atom of the substrate and one of the film.", "interface_dipole_eV": "How far joining raises the film's levels against the substrate's, from where a common vacuum level puts them."}, "search": ["the learned potential PET-MAD, with D3's dispersion, relaxed 32 placings, and has a work of separation of 2.69 J/m² for this one", "MgSiAs₂ ends, before relaxing and in one cell of its face, in MgSiAs, As at 0.3 Å, MgSiAs at 2.2 Å, As at 2.4 Å", "WC ends, before relaxing and in one cell of its face, in W, C at 0.3 Å, W at 1.9 Å, C at 2.2 Å"], "other_endings": [], "bonding": "shortest distance across 2.01 Å (C–Si, the film's atom first); contacts within 1.17 times their covalent radii and 0.7 Å of both atoms' shortest: C–Si 2.2 per nm² at 2.01–2.13 Å, W–As 9.0 per nm² at 2.50–2.69 Å, C–Mg 1.1 per nm² at 2.51 Å, W–Si 5.6 per nm² at 2.53–3.16 Å, W–Mg 6.7 per nm² at 2.77–3.11 Å", "structure": {"cell_A": [[5.141, 6.573, 0.0], [-8.404, 6.573, 0.0], [0.0, 0.0, 48.0]], "symbols": "As Mg Si As As Mg Si As As Mg Si As As Mg Si As As Mg Si As As Mg Si As As Mg Si As As Mg Si As As Mg Si As As Mg Si As As Mg Si As As Mg Si As As Mg Si As As Mg Si As As Mg Si As As Mg Si As As Mg Si As As Mg Si As As Mg Si As As Mg Si As As Mg Si As As Mg Si As C W C W C W C W C W C W C W C W C W C W C W C W C W C W C W C W C W C W C W C W C W C W C W C W C W C W C W C W C W C W C W C W C W C W C W C W C W C W C W C W C W C W C W C W C W C W C W C W C W C W C W C W C W C W C W C W", "substrate_atoms": 88, "positions_from_the_learned_potential_A": [[-6.01, 7.2, 6.63], [-5.56, 9.64, 7.42], [-7.91, 6.44, 7.51], [-3.16, 10.74, 7.07], [-2.62, 7.48, 8.96], [-5.08, 6.58, 9.05], [-2.43, 9.84, 9.12], [1.44, 4.01, 9.36], [-3.56, 10.55, 11.09], [5.12, 6.57, 11.24], [-5.81, 9.86, 11.26], [-5.97, 7.51, 11.37], [1.61, 4.23, 13.18], [-0.82, 3.29, 13.33], [-5.02, 6.57, 13.33], [-2.77, 7.28, 13.48], [-6.16, 7.28, 15.26], [2.57, 3.29, 15.41], [0.0, 0.0, 15.41], [-3.41, 10.8, 15.56], [-2.59, 7.51, 17.35], [1.75, 6.57, 17.5], [-0.82, 3.29, 17.5], [1.43, 3.99, 17.65], [-3.59, 10.56, 19.44], [0.0, 0.0, 19.59], [2.57, 3.29, 19.59], [-5.98, 7.51, 19.74], [1.61, 4.23, 21.52], [-0.82, 3.29, 21.67], [-5.02, 6.57, 21.67], [-2.77, 7.28, 21.82], [-6.18, 7.34, 23.58], [2.55, 3.32, 23.82], [-0.01, 0.04, 23.79], [-3.42, 10.84, 23.98], [-2.47, 7.56, 25.64], [1.67, 6.32, 25.79], [-0.79, 3.34, 25.81], [1.46, 3.72, 26.24], [-3.93, 9.61, 27.72], [4.36, 6.07, 27.91], [1.49, 3.08, 28.63], [-6.51, 6.48, 27.87], [0.76, 7.2, 6.63], [1.21, 9.64, 7.42], [-1.13, 6.44, 7.51], [-1.53, 4.17, 7.07], [-0.99, 0.91, 8.96], [1.69, 6.58, 9.05], [-0.79, 3.27, 9.12], [-0.2, 10.58, 9.36], [-1.93, 3.98, 11.09], [-1.65, 6.57, 11.24], [-4.18, 3.29, 11.26], [0.8, 7.51, 11.37], [-5.16, 4.23, 13.18], [-2.45, 9.86, 13.33], [1.75, 6.57, 13.33], [4.0, 7.28, 13.48], [0.61, 7.28, 15.26], [-4.2, 3.29, 15.41], [-1.63, 6.57, 15.41], [-1.77, 4.23, 15.56], [-0.96, 0.94, 17.35], [-5.02, 6.57, 17.5], [-2.45, 9.86, 17.5], [-0.2, 10.56, 17.65], [-1.96, 3.99, 19.44], [-1.63, 6.57, 19.59], [-4.2, 3.29, 19.59], [0.8, 7.51, 19.74], [-5.16, 4.23, 21.52], [-2.45, 9.86, 21.67], [1.75, 6.57, 21.67], [4.0, 7.28, 21.82], [0.62, 7.2, 23.61], [0.99, 9.76, 23.69], [-1.62, 6.57, 23.72], [-1.78, 4.23, 23.89], [-1.13, 0.95, 25.66], [-4.98, 6.81, 25.85], [-2.35, 9.93, 25.9], [-5.26, 4.15, 25.77], [-1.78, 4.38, 27.7], [-1.23, 7.45, 27.91], [-4.12, 3.79, 27.8], [1.4, 7.99, 27.75], [3.38, 5.86, 41.37], [-2.96, 12.03, 41.08], [0.05, 0.41, 39.54], [3.3, 5.81, 39.25], [-3.93, 11.42, 37.65], [0.0, 0.38, 37.35], [-7.23, 5.99, 35.77], [-3.98, 11.38, 35.47], [4.13, 6.31, 33.89], [-7.27, 5.96, 33.58], [-4.99, 10.75, 32.01], [4.1, 6.29, 31.68], [-3.13, 11.92, 30.14], [-6.08, 4.94, 29.82], [-0.65, 5.04, 41.37], [1.42, 4.63, 41.08], [1.16, 6.16, 39.54], [-0.73, 4.99, 39.25], [0.44, 4.03, 37.65], [1.12, 6.13, 37.35], [2.28, 5.17, 35.77], [0.39, 3.99, 35.47], [0.1, 5.49, 33.89], [2.24, 5.13, 33.58], [-0.64, 3.34, 32.03], [0.06, 5.44, 31.66], [1.24, 4.49, 30.05], [-4.99, 10.76, 29.83], [0.81, 2.58, 41.37], [-5.53, 8.74, 41.08], [2.62, 3.69, 39.54], [0.73, 2.52, 39.25], [-6.5, 8.14, 37.65], [2.57, 3.66, 37.35], [-4.66, 9.28, 35.77], [-6.55, 8.1, 35.47], [1.56, 3.03, 33.9], [-4.7, 9.25, 33.58], [-7.56, 7.45, 32.04], [1.52, 3.01, 31.7], [-5.71, 8.66, 30.13], [-3.52, 8.21, 29.84], [1.92, 8.33, 41.37], [-1.15, 1.35, 41.08], [-1.41, 2.87, 39.54], [1.84, 8.27, 39.25], [3.01, 7.32, 37.65], [-1.45, 2.84, 37.35], [-0.29, 1.88, 35.77], [2.96, 7.28, 35.47], [-2.47, 2.19, 33.89], [-0.33, 1.85, 33.59], [1.93, 6.63, 32.01], [-2.52, 2.14, 31.7], [-1.34, 1.19, 30.1], [-7.59, 7.49, 29.87], [-2.11, 7.51, 41.37], [-0.04, 7.1, 41.08], [-0.3, 8.62, 39.54], [-2.19, 7.45, 39.25], [-1.02, 6.49, 37.65], [-0.34, 8.59, 37.35], [0.82, 7.63, 35.77], [-1.07, 6.45, 35.47], [-1.36, 7.95, 33.9], [0.78, 7.58, 33.59], [-2.08, 5.8, 32.05], [-1.4, 7.91, 31.69], [-0.28, 6.92, 30.14], [1.93, 6.58, 29.83], [-4.68, 4.22, 41.37], [-2.61, 3.81, 41.08], [-2.87, 5.34, 39.54], [-4.76, 4.16, 39.25], [-3.59, 3.21, 37.65], [-2.91, 5.31, 37.35], [-1.75, 4.35, 35.77], [-3.64, 3.17, 35.47], [-3.94, 4.67, 33.9], [-1.79, 4.3, 33.59], [0.48, 9.08, 32.05], [-3.98, 4.63, 31.72], [-2.85, 3.64, 30.24], [-0.73, 3.29, 29.86], [-3.57, 9.97, 41.37], [-1.5, 9.56, 41.08], [-1.76, 11.09, 39.54], [-3.65, 9.92, 39.25], [-2.47, 8.96, 37.65], [-1.8, 11.06, 37.35], [-0.64, 10.1, 35.77], [-2.52, 8.92, 35.47], [-2.82, 10.42, 33.89], [-0.68, 10.06, 33.59], [-3.55, 8.29, 32.01], [-2.83, 10.4, 31.66], [-1.66, 9.41, 30.15], [0.43, 9.06, 29.87], [-6.14, 6.69, 41.37], [-4.07, 6.28, 41.08], [-4.33, 7.8, 39.54], [-6.22, 6.63, 39.25], [-5.05, 5.67, 37.65], [-4.37, 7.77, 37.35], [-3.21, 6.81, 35.77], [-5.1, 5.63, 35.47], [-5.39, 7.14, 33.89], [-3.25, 6.78, 33.59], [-6.12, 5.01, 32.01], [-5.42, 7.12, 31.67], [-4.23, 6.14, 30.19], [-2.16, 5.76, 29.92]], "relaxed_positions_A": [[-6.01, 7.2, 6.63], [-5.56, 9.64, 7.42], [-7.91, 6.44, 7.51], [-3.16, 10.74, 7.07], [-2.62, 7.48, 8.96], [-5.08, 6.58, 9.05], [-2.43, 9.84, 9.12], [1.44, 4.01, 9.36], [-3.56, 10.55, 11.09], [5.12, 6.57, 11.24], [-5.81, 9.86, 11.26], [-5.97, 7.51, 11.37], [1.61, 4.23, 13.18], [-0.82, 3.29, 13.33], [-5.02, 6.57, 13.33], [-2.77, 7.28, 13.48], [-6.16, 7.28, 15.26], [2.57, 3.29, 15.41], [0.0, 0.0, 15.41], [-3.41, 10.8, 15.56], [-2.59, 7.51, 17.35], [1.75, 6.57, 17.5], [-0.82, 3.29, 17.5], [1.43, 3.99, 17.65], [-3.59, 10.56, 19.44], [0.0, 0.0, 19.59], [2.57, 3.29, 19.59], [-5.98, 7.51, 19.74], [1.61, 4.23, 21.52], [-0.82, 3.29, 21.67], [-5.02, 6.57, 21.67], [-2.77, 7.28, 21.82], [-6.17, 7.32, 23.6], [2.56, 3.31, 23.82], [-0.01, 0.06, 23.8], [-3.42, 10.86, 24.0], [-2.49, 7.56, 25.63], [1.71, 6.32, 25.74], [-0.75, 3.35, 25.8], [1.49, 3.73, 26.27], [-3.91, 9.61, 27.75], [4.29, 6.06, 27.96], [1.5, 3.05, 28.65], [-6.61, 6.47, 27.89], [0.76, 7.2, 6.63], [1.21, 9.64, 7.42], [-1.13, 6.44, 7.51], [-1.53, 4.17, 7.07], [-0.99, 0.91, 8.96], [1.69, 6.58, 9.05], [-0.79, 3.27, 9.12], [-0.2, 10.58, 9.36], [-1.93, 3.98, 11.09], [-1.65, 6.57, 11.24], [-4.18, 3.29, 11.26], [0.8, 7.51, 11.37], [-5.16, 4.23, 13.18], [-2.45, 9.86, 13.33], [1.75, 6.57, 13.33], [4.0, 7.28, 13.48], [0.61, 7.28, 15.26], [-4.2, 3.29, 15.41], [-1.63, 6.57, 15.41], [-1.77, 4.23, 15.56], [-0.96, 0.94, 17.35], [-5.02, 6.57, 17.5], [-2.45, 9.86, 17.5], [-0.2, 10.56, 17.65], [-1.96, 3.99, 19.44], [-1.63, 6.57, 19.59], [-4.2, 3.29, 19.59], [0.8, 7.51, 19.74], [-5.16, 4.23, 21.52], [-2.45, 9.86, 21.67], [1.75, 6.57, 21.67], [4.0, 7.28, 21.82], [0.62, 7.23, 23.6], [0.99, 9.8, 23.71], [-1.61, 6.57, 23.71], [-1.76, 4.24, 23.89], [-1.08, 0.96, 25.7], [-5.01, 6.86, 25.91], [-2.34, 9.93, 25.9], [-5.25, 4.18, 25.81], [-1.76, 4.4, 27.69], [-1.32, 7.43, 27.94], [-4.07, 3.72, 27.8], [1.31, 7.93, 27.76], [3.39, 5.86, 41.38], [-2.94, 12.02, 41.1], [0.06, 0.4, 39.55], [3.32, 5.8, 39.27], [-3.92, 11.42, 37.66], [0.02, 0.37, 37.37], [-7.22, 5.99, 35.79], [-3.97, 11.38, 35.48], [4.14, 6.31, 33.91], [-7.26, 5.95, 33.61], [-4.99, 10.73, 32.03], [4.09, 6.27, 31.72], [-3.14, 11.9, 30.19], [-6.14, 4.92, 29.87], [-0.64, 5.04, 41.38], [1.43, 4.63, 41.1], [1.17, 6.15, 39.55], [-0.71, 4.98, 39.27], [0.46, 4.02, 37.66], [1.13, 6.13, 37.37], [2.3, 5.16, 35.79], [0.41, 3.99, 35.48], [0.1, 5.48, 33.89], [2.24, 5.12, 33.6], [-0.65, 3.34, 32.02], [0.05, 5.42, 31.7], [1.23, 4.44, 30.08], [-5.0, 10.76, 29.89], [0.82, 2.57, 41.38], [-5.51, 8.74, 41.1], [2.63, 3.69, 39.55], [0.74, 2.52, 39.27], [-6.49, 8.13, 37.66], [2.59, 3.66, 37.37], [-4.65, 9.27, 35.79], [-6.54, 8.09, 35.48], [1.57, 3.02, 33.9], [-4.7, 9.24, 33.6], [-7.56, 7.44, 32.05], [1.52, 3.0, 31.72], [-5.72, 8.65, 30.13], [-3.53, 8.17, 29.87], [1.93, 8.32, 41.38], [-1.14, 1.34, 41.1], [-1.4, 2.87, 39.55], [1.86, 8.27, 39.27], [3.03, 7.31, 37.66], [-1.44, 2.84, 37.37], [-0.27, 1.88, 35.79], [2.98, 7.27, 35.48], [-2.46, 2.2, 33.91], [-0.32, 1.84, 33.61], [1.92, 6.61, 32.01], [-2.53, 2.14, 31.73], [-1.35, 1.17, 30.11], [-7.64, 7.48, 29.93], [-2.09, 7.5, 41.38], [-0.02, 7.09, 41.1], [-0.28, 8.62, 39.55], [-2.17, 7.45, 39.27], [-1.0, 6.49, 37.66], [-0.33, 8.59, 37.37], [0.84, 7.63, 35.79], [-1.05, 6.45, 35.48], [-1.35, 7.94, 33.91], [0.78, 7.58, 33.61], [-2.09, 5.79, 32.04], [-1.4, 7.9, 31.73], [-0.31, 6.89, 30.17], [1.89, 6.54, 29.89], [-4.67, 4.22, 41.38], [-2.6, 3.81, 41.1], [-2.86, 5.33, 39.55], [-4.74, 4.16, 39.27], [-3.57, 3.2, 37.66], [-2.9, 5.3, 37.37], [-1.73, 4.34, 35.79], [-3.62, 3.16, 35.48], [-3.92, 4.66, 33.91], [-1.78, 4.29, 33.61], [0.48, 9.07, 32.06], [-3.99, 4.61, 31.74], [-2.89, 3.59, 30.23], [-0.76, 3.22, 29.89], [-3.55, 9.97, 41.38], [-1.48, 9.56, 41.1], [-1.74, 11.08, 39.55], [-3.63, 9.91, 39.27], [-2.46, 8.95, 37.66], [-1.78, 11.06, 37.37], [-0.62, 10.09, 35.79], [-2.51, 8.92, 35.48], [-2.81, 10.42, 33.9], [-0.67, 10.05, 33.62], [-3.55, 8.28, 32.01], [-2.84, 10.39, 31.71], [-1.66, 9.41, 30.18], [0.41, 9.04, 29.92], [-6.12, 6.68, 41.38], [-4.05, 6.27, 41.1], [-4.31, 7.8, 39.55], [-6.2, 6.62, 39.27], [-5.03, 5.67, 37.66], [-4.36, 7.77, 37.37], [-3.19, 6.81, 35.79], [-5.08, 5.63, 35.48], [-5.38, 7.13, 33.9], [-3.25, 6.77, 33.61], [-6.12, 5.0, 32.02], [-5.42, 7.1, 31.7], [-4.26, 6.11, 30.18], [-2.18, 5.74, 29.96]], "largest_force_eV_per_A": 0.055}, "notes_on_the_results": {"warnings": ["The joined cell has rearranged, moving an atom of Si in MgSiAs₂ by 1.3 Å, and another search could end elsewhere.", "The crystals have begun to react or mix, and the values include that. These atoms have lost at least half of their shortest bonds to their own crystal, and are bonded to the other: 1 Si of MgSiAs₂ (from As to C)."]}, "run_times": ["structure search with the learned potential PET-MAD and D3 (200 atoms): 279 s on 16 vCPUs (AMD EPYC).", "r²SCAN+rVV10 potentials and edges of a bulk crystal in our DFT code (8 atoms): 14 s on 16 vCPUs (Intel Xeon).", "HSE06 band edges of a bulk crystal in our DFT code (8 atoms): 16 s on 16 vCPUs (AMD EPYC).", "r²SCAN+rVV10 relaxation of a slab in our DFT code, 3 runs (88 to 200 atoms): 84 to 761 s each on 16 vCPUs (Intel Xeon).", "r²SCAN+rVV10 single point of a slab in our DFT code (200 atoms): 390 s on 60 vCPUs (Intel Xeon).", "r²SCAN+rVV10 single point of a slab in our DFT code, 2 runs (88 to 112 atoms): 190 to 205 s each on 16 vCPUs (AMD EPYC, Intel Xeon)."]}